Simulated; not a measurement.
{"formula": "Eu4P2I3", "space_group": "P-3m1", "property": "orbital make-up of the electronic states", "method": {"name": "r²SCAN+rVV10, with Löwdin's projections of the states", "program": "our DFT code", "known_error": "In our tests on 61 crystals, our DFT code and VASP agreed within 0.05 eV on a centre and 1 point on a share nine times in ten, but another choice of orbitals often changes a share by 10 to 60% of itself, and typically moves a centre by 0.1 eV, or by 0.3 for an early metal's d and 0.7 for a metal's p."}, "notes": ["Our DFT code projects the states on free atoms' orbitals, made orthogonal by Löwdin's method, and our own script averages over energy, so counts and shares are approximate.", "A shell's centre is the mean energy of the middle 80% of its filled states, over all its element's atoms, and its marks are the means around their 10% and 90% points. Its count includes its share of the bonds, so a formally empty shell has one too.", "Energies are from the Fermi level, and states are counted down to −12 eV, or −17 for Eu 5d, P 3p and I 5p. A shell may have gaps between its marks, so its centre is a mean and needn't be a level. Weight in a distant band can pull a mark far out, and the centre too.", "Densities of states are of both spins, and are converged to about 5%, except beside narrow peaks and in dips. Those at the Fermi level are averaged over about 0.1 eV, so beside a steep edge they take in its tail.", "The rest of the states lies in shells that aren't named, such as most elements' outer s, or in no orbital, as between the atoms. Most metals' empty p shells aren't projected on, so their neighbours' counts and shares take in part of that weight.", "The d shell of Eu is wide enough to take in part of the neighbours' states, so its weight in the filled states and at the Fermi level can be too high.", "These states are calculated without spin–orbit coupling, which would split Eu 4f and I 5p.", "The remaining notes are on the crystal's structure and ground state.", "r²SCAN can make the volume of a compound of divalent Eu 5% too small."], "caution": "The crystal's structure or ground state is in some doubt; see the notes after the results.", "values": {"filled_shells": {"Eu 5d": {"electrons_per_atom": 1.5, "centre_eV": null, "lower_mark_eV": null, "upper_mark_eV": -1.2}, "Eu 4f": {"electrons_per_atom": 6.8, "centre_eV": -0.28, "lower_mark_eV": -0.5, "upper_mark_eV": -0.1}, "P 3p": {"electrons_per_atom": 3.9, "centre_eV": -1.71, "lower_mark_eV": -2.5, "upper_mark_eV": -1.3}, "I 5p": {"electrons_per_atom": 5.2, "centre_eV": -3.44, "lower_mark_eV": -5.1, "upper_mark_eV": -2.1}}, "states_at_the_fermi_level_per_eV_per_atom": 1.32, "mean_states_per_eV_per_atom_in_ranges_from_the_fermi_level": {"−1.5 to 0 eV": 2.25, "−0.3 to 0 eV": 6.28, "0 to 0.3 eV": 0.37, "0 to 1.5 eV": 0.2}, "shares_at_the_fermi_level_percent": {"Eu 4f": 90, "Eu 5d": 4, "P 3p": 4, "I 5p": 2, "the rest": 1}, "states_at_the_fermi_level_per_eV_per_atom_of_its_element": {"Eu 5d": 0.12, "Eu 4f": 2.67, "P 3p": 0.21, "I 5p": 0.065}}, "structure": {"cell": {"a": 4.339, "c": 18.265}, "sites": [["Eu", "2c", 0, 0, 0.2981], ["Eu", "2d", "1/3", "2/3", 0.1266], ["P", "2d", "1/3", "2/3", 0.7943], ["I", "1a", 0, 0, 0], ["I", "2d", "1/3", "2/3", 0.4068]], "relaxed_in": "r²SCAN+rVV10", "starting_structure": "a guess, made by putting other elements into another crystal's structure, and relaxing or resizing it with learned potentials"}, "ground_state": {"method": "r²SCAN+rVV10", "program": "our DFT code", "energy_above_hull_meV_per_atom": 0, "magnetic_order": "ferromagnetic", "kind_of_order_is_decided_in_this_method": false}, "notes_on_the_results": {"notes": ["Part of Eu 5d lies far down, among the s bands, which pull its lower mark down to −10.5 eV, and can pull its centre too, which comes out at −3.42 eV, so neither is given as a value.", "Within 1.5 eV of the Fermi level the density of states, per eV and atom and averaged over about 0.1 eV, is highest (8.57) at −0.25 eV. It stays above half of that from −0.42 to −0.08 eV. Unaveraged, it is under 0.002, as in a gap or a very light band, from about −1.07 to −0.47 eV.", "The remaining notes are on the crystal's structure and ground state.", "The magnetic order is undecided, since the lowest states are too close to rank with confidence.", "r²SCAN puts europium's filled 4f states too high, which often closes a gap, and then makes its magnetic order unreliable. In that functional the crystal's electrons nearly fill whole bands, so the real one may well be a semiconductor.", "Spin–orbit coupling takes the ground state's density of states at the Fermi level from 1.32 to 2.37 per eV per atom. So large a change may come from a sharp peak, and is then unreliable.", "r²SCAN+rVV10 can choose the wrong magnetic order in a metal."]}, "run_times": {"this_property": ["Our DFT code, r²SCAN+rVV10 single point with density of states (9 atoms, 300 k-points, 1,296-point k-mesh for the density of states, spin-polarised): 2.8 min on 16 vCPUs (Intel Xeon)."]}}